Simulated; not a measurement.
{"material": "Fm-3m HfO₂(110) on Pca2₁ ZrO₂(110)", "family": "junctions of semiconductors and insulators", "design": {"substrate": "ZrO2 Pca2_1", "film": "HfO2 Fm-3m", "fit": 1}, "method": "One abrupt interface between two stoichiometric slabs in vacuum, at 0 K, with the film strained to the substrate. Indices are on the axes of each space group's standard setting. Each crystal was relaxed beforehand in r²SCAN+rVV10 in VASP. The learned potential PET-MAD ranked its faces and endings, and with D3 chose the arrangement, and but for magnetic metals and some other magnets set the film's thinning and inner displacements and each slab's far face, which DFT holds as they are. r²SCAN+rVV10 in our DFT code (PAW, 480 eV, dipole correction) relaxed up to 6 Å on each side of the interface, and the same atoms of each slab alone, for up to three pairs of endings. The values are those of the pair with the highest work of separation less the cost of its two cuts, which is the potential's less what the bare slabs gain in DFT. Band edges are those of the unstrained bulk crystals in HSE06, plus any spin–orbit shift from r²SCAN in VASP, lined up by the atoms' potentials in each slab's middle, and followed to the interface along any field there.", "check_against_measurements": {"summary": "The valence offsets were compared with published measurements on 103 pairs, whatever face was measured, and the conduction offsets on 40, many of them derived from measured gaps. They were 0.91 and 0.93 eV off (root mean square). Half of the valence offsets were within 0.38 eV, but 19 missed by over 1 eV, and the worst by 3.9 eV. Sorted afterwards, those with a face that is said to be made neutral by a partly filled plane, or with a warning of a field, did no better than predicting no change, and those with a gap of over 6 eV were about 1.2 eV off. The work and the dipole are unchecked. About a fifth of the library was added after this comparison: most of its magnets, ordered alloys and semimetals, every crystal of over 24 atoms, and those with Pr, Nd or a noble gas.", "properties": {"valence offset": {"bar": "missed, with a mean error in a change of 0.92 eV, against a bar of 0.35 and 1.76 for predicting no change", "least_change_taken_as_resolved": "0.95 eV"}, "conduction offset": {"bar": "missed, with a mean error in a change of 0.70 eV, against a bar of 0.35 and 1.42 for predicting no change", "least_change_taken_as_resolved": "0.95 eV"}}}, "known_limit": "Our DFT code often warns that a k-mesh, which is shifted off Γ, lacks the crystal's symmetry. For 107 bulk crystals with that warning, the HSE06 gaps were within 0.1 eV of VASP's. Its effect on the slabs is untested.", "warnings": ["Nothing tests how far the two crystals would react in time, or whether this interface could be grown. Other faces, endings or oxygen contents can give very different values."], "substrate": {"formula": "ZrO2", "space_group": "Pca2_1", "lattice_lengths_A": [5.272, 5.064, 5.085], "face": "(110)", "cells_in_the_ending": 1, "outer_planes_before_relaxing": "O, Zr₂O at 0.6 Å, O₂ at 0.9 Å, ZrO₃ at 2.4 Å", "on_the_relaxed_bare_face": "each element's outermost atom lies at a depth of 0.0 Å for O and 0.8 Å for Zr", "hse06_gap_eV": 5.5, "r2scan_rvv10_gap_without_spin_orbit_coupling_eV": 4.39, "spin_orbit_coupling_included": true, "bare_ionisation_energy_eV": 7.05, "bare_electron_affinity_eV": 1.55}, "film": {"formula": "HfO2", "space_group": "Fm-3m", "lattice_lengths_A": [5.038, 5.038, 5.038], "face": "(110)", "cells_in_the_ending": 1, "outer_planes_before_relaxing": "HfO₂, HfO₂ at 1.8 Å", "on_the_relaxed_bare_face": "each element's outermost atom lies at a depth of 0.0 Å for O and 0.3 Å for Hf", "note": "The lattice lengths are the unstrained crystal's, and the bare levels the strained film's.", "hse06_gap_eV": 5.43, "r2scan_rvv10_gap_without_spin_orbit_coupling_eV": 4.29, "spin_orbit_coupling_included": true, "bare_ionisation_energy_eV": 6.5, "bare_electron_affinity_eV": 1.07}, "fit": "2 cells of HfO₂(110) on 1 of ZrO₂(110), with [001] along [001], in 37.2 Å² and 126 atoms; the film is strained by +2.6% and +0.9% in the plane and −1.7% along its normal", "values": {"valence_offset_eV": 0.51, "conduction_offset_eV": 0.45, "work_of_separation_J_per_m2": 3.97, "shortest_distance_across_A": 2.11, "interface_dipole_eV": -0.04, "alignment": "staggered (type II), with the lower conduction edge in ZrO₂ and the higher valence edge in HfO₂"}, "standard_errors": {"work_of_separation_J_per_m2": 0.1, "valence_offset_eV": 0.12, "conduction_offset_eV": 0.12, "interface_dipole_eV": 0.07, "shortest_distance_across_A": 0.04}, "definitions": {"valence_offset_eV": "The film's valence edge less the substrate's.", "conduction_offset_eV": "The film's conduction edge less the substrate's.", "work_of_separation_J_per_m2": "The energy to part the interface into two relaxed slabs, with the film still strained.", "shortest_distance_across_A": "The shortest distance between an atom of the substrate and one of the film.", "interface_dipole_eV": "How far joining raises the film's levels against the substrate's, from where a common vacuum level puts them.", "standard_errors": "Rough allowances for tied endings, a field in a slab, charge in r²SCAN's bands or a semimetal's gap on the k-mesh. They aren't statistical, and leave out the method's own error."}, "search": ["the learned potential PET-MAD, with D3's dispersion, relaxed 32 placings of 2 pairs of endings, and has a work of separation of 3.98 J/m² for this one", "ZrO₂ ends, before relaxing and in one cell of its face, in O, Zr₂O at 0.6 Å, O₂ at 0.9 Å, ZrO₃ at 2.4 Å", "HfO₂ ends, before relaxing and in one cell of its face, in HfO₂, HfO₂ at 1.8 Å"], "other_endings": ["in the same DFT with ZrO₂ ending in ZrO₃, Zr at 0.4 Å, O at 0.9 Å, O at 1.3 Å, which ranks 0.05 J/m² behind: valence offset +0.27 eV, conduction offset +0.20 eV, dipole −0.18 eV and work of separation 3.77 J/m², with a bare ionisation energy of 6.95 eV for ZrO₂ and O–Zr nearest across (its joined cell's furthest atom, of O, moved 0.81 Å)", "another pair of endings ties with the first, in this ranking or in the potential's alone, so its values could have come first"], "bonding": "shortest distance across 2.11 Å (O–Zr, the film's atom first); contacts within 1.17 times their covalent radii and 0.7 Å of both atoms' shortest: O–Zr 10.8 per nm² at 2.11–2.25 Å, Hf–O 10.8 per nm² at 2.12–2.24 Å", "structure": {"cell_A": [[5.085, 0.0, 0.0], [0.0, 7.31, 0.0], [0.0, 0.0, 50.4]], "symbols": "O Zr Zr O O O O O O Zr Zr O O Zr Zr O O O O O O Zr Zr O O Zr Zr O O O O O O Zr Zr O O Zr Zr O O O O O O Zr Zr O O Zr Zr O O O O O O Zr Zr O Hf O O Hf O O Hf O O Hf O O Hf O O Hf O O Hf O O Hf O O Hf O O Hf O O Hf O O Hf O O Hf O O Hf O O Hf O O Hf O O Hf O O Hf O O Hf O O Hf O O Hf O O Hf O O", "substrate_atoms": 60, "positions_from_the_learned_potential_A": [[2.82, 5.51, 6.79], [2.35, 3.63, 7.56], [2.62, 7.28, 7.72], [1.37, 1.67, 7.68], [0.57, 4.38, 7.82], [3.85, 1.58, 7.66], [1.24, 6.84, 9.18], [3.16, 4.06, 9.26], [3.82, 6.77, 9.35], [0.02, 1.34, 9.3], [0.01, 5.06, 9.62], [0.66, 3.09, 10.14], [3.21, 1.62, 10.5], [2.52, 6.98, 11.09], [2.53, 3.38, 11.22], [1.27, 5.25, 11.33], [0.7, 0.7, 11.4], [3.81, 5.1, 11.44], [1.27, 3.08, 12.86], [3.25, 0.18, 12.89], [3.81, 2.94, 12.99], [0.01, 4.8, 13.12], [0.01, 1.26, 13.24], [0.71, 6.6, 13.75], [3.25, 5.1, 14.2], [2.55, 3.13, 14.72], [2.55, 6.9, 14.84], [1.27, 1.45, 14.97], [0.71, 4.2, 15.06], [3.81, 1.31, 15.1], [1.27, 6.58, 16.51], [3.25, 3.69, 16.55], [3.81, 6.45, 16.64], [0.01, 0.99, 16.77], [0.01, 4.77, 16.89], [0.71, 2.8, 17.4], [3.25, 1.3, 17.86], [2.55, 6.64, 18.37], [2.55, 3.1, 18.49], [1.27, 4.95, 18.62], [0.71, 0.4, 18.72], [3.81, 4.82, 18.75], [1.27, 2.79, 20.17], [3.26, 7.2, 20.19], [3.81, 2.65, 20.3], [0.01, 4.5, 20.42], [0.01, 0.97, 20.54], [0.71, 6.31, 21.04], [3.26, 4.8, 21.52], [2.56, 2.84, 22.03], [2.55, 6.61, 22.13], [1.27, 1.16, 22.26], [0.72, 3.92, 22.36], [3.8, 1.02, 22.4], [1.27, 6.31, 23.79], [3.28, 3.37, 23.87], [3.81, 6.17, 23.96], [0.02, 0.73, 24.06], [0.01, 4.48, 24.19], [0.77, 2.52, 24.68], [2.11, 2.55, 43.3], [3.41, 0.72, 43.57], [1.01, 0.72, 43.61], [4.71, 0.72, 42.03], [0.76, 2.55, 41.79], [3.35, 6.21, 41.76], [2.51, 6.2, 39.83], [4.05, 0.72, 40.01], [1.55, 0.72, 39.85], [5.03, 0.72, 38.18], [1.2, 6.2, 38.18], [3.77, 2.55, 38.18], [2.48, 6.2, 36.42], [3.74, 0.72, 36.42], [1.23, 0.72, 36.42], [5.03, 0.72, 34.67], [1.2, 6.2, 34.67], [3.77, 6.2, 34.67], [2.48, 6.2, 32.92], [3.74, 0.72, 32.92], [1.23, 0.72, 32.92], [5.03, 0.72, 31.17], [1.2, 6.2, 31.17], [3.77, 6.2, 31.17], [2.44, 6.22, 29.38], [3.8, 0.7, 29.5], [1.28, 0.82, 29.38], [5.02, 0.68, 27.75], [0.71, 6.12, 28.13], [3.27, 6.72, 27.48], [2.54, 6.37, 25.64], [3.32, 1.02, 25.26], [0.78, 0.18, 25.96], [2.11, 6.2, 43.3], [3.41, 4.38, 43.57], [1.01, 4.38, 43.61], [4.71, 4.37, 42.03], [0.76, 6.2, 41.79], [3.35, 2.55, 41.76], [2.51, 2.54, 39.83], [4.05, 4.38, 40.01], [1.55, 4.37, 39.85], [5.03, 4.38, 38.18], [1.2, 2.55, 38.18], [3.77, 6.2, 38.18], [2.48, 2.55, 36.42], [3.74, 4.37, 36.42], [1.23, 4.38, 36.42], [5.03, 4.38, 34.67], [1.2, 2.55, 34.67], [3.77, 2.55, 34.67], [2.48, 2.55, 32.92], [3.74, 4.37, 32.92], [1.23, 4.38, 32.92], [5.03, 4.38, 31.17], [1.2, 2.55, 31.17], [3.77, 2.55, 31.17], [2.53, 2.52, 29.41], [3.84, 4.45, 29.3], [1.36, 4.24, 29.46], [0.05, 4.24, 27.69], [1.23, 2.54, 27.49], [3.76, 2.45, 27.6], [2.56, 2.83, 25.81], [3.84, 4.52, 26.06], [1.32, 4.67, 25.88]], "relaxed_positions_A": [[2.82, 5.51, 6.79], [2.35, 3.63, 7.56], [2.62, 7.28, 7.72], [1.37, 1.67, 7.68], [0.57, 4.38, 7.82], [3.85, 1.58, 7.66], [1.24, 6.84, 9.18], [3.16, 4.06, 9.26], [3.82, 6.77, 9.35], [0.02, 1.34, 9.3], [0.01, 5.06, 9.62], [0.66, 3.09, 10.14], [3.21, 1.62, 10.5], [2.52, 6.98, 11.09], [2.53, 3.38, 11.22], [1.27, 5.25, 11.33], [0.7, 0.7, 11.4], [3.81, 5.1, 11.44], [1.27, 3.08, 12.86], [3.25, 0.18, 12.89], [3.81, 2.94, 12.99], [0.01, 4.8, 13.12], [0.01, 1.26, 13.24], [0.71, 6.6, 13.75], [3.25, 5.1, 14.2], [2.55, 3.13, 14.72], [2.55, 6.9, 14.84], [1.27, 1.45, 14.97], [0.71, 4.2, 15.06], [3.81, 1.31, 15.1], [1.27, 6.58, 16.51], [3.25, 3.69, 16.55], [3.81, 6.45, 16.64], [0.01, 0.99, 16.77], [0.01, 4.77, 16.89], [0.71, 2.8, 17.4], [3.25, 1.3, 17.86], [2.55, 6.64, 18.37], [2.55, 3.1, 18.49], [1.27, 4.95, 18.62], [0.71, 0.4, 18.72], [3.81, 4.82, 18.75], [1.27, 2.79, 20.16], [3.26, 7.2, 20.19], [3.81, 2.65, 20.3], [0.01, 4.5, 20.42], [0.01, 0.97, 20.54], [0.71, 6.31, 21.05], [3.26, 4.8, 21.52], [2.55, 2.84, 22.03], [2.55, 6.61, 22.14], [1.27, 1.16, 22.26], [0.72, 3.92, 22.36], [3.8, 1.02, 22.4], [1.27, 6.3, 23.8], [3.28, 3.37, 23.87], [3.81, 6.17, 23.96], [0.02, 0.72, 24.07], [0.01, 4.48, 24.19], [0.76, 2.52, 24.69], [2.12, 2.55, 43.3], [3.42, 0.72, 43.57], [1.02, 0.72, 43.61], [4.71, 0.72, 42.03], [0.77, 2.55, 41.79], [3.36, 6.21, 41.76], [2.52, 6.2, 39.83], [4.06, 0.72, 40.01], [1.55, 0.72, 39.85], [5.03, 0.72, 38.18], [1.21, 6.2, 38.18], [3.78, 2.55, 38.18], [2.49, 6.2, 36.42], [3.75, 0.72, 36.42], [1.23, 0.72, 36.42], [5.03, 0.72, 34.67], [1.21, 6.2, 34.67], [3.78, 6.2, 34.67], [2.49, 6.2, 32.92], [3.75, 0.72, 32.92], [1.23, 0.72, 32.92], [5.03, 0.72, 31.17], [1.21, 6.2, 31.17], [3.78, 6.2, 31.17], [2.45, 6.21, 29.38], [3.8, 0.69, 29.51], [1.29, 0.82, 29.39], [5.03, 0.68, 27.75], [0.71, 6.12, 28.15], [3.27, 6.72, 27.48], [2.54, 6.36, 25.64], [3.32, 1.01, 25.25], [0.77, 0.17, 25.96], [2.12, 6.2, 43.3], [3.42, 4.38, 43.57], [1.02, 4.38, 43.61], [4.71, 4.37, 42.03], [0.77, 6.2, 41.79], [3.36, 2.55, 41.76], [2.52, 2.54, 39.83], [4.06, 4.38, 40.01], [1.55, 4.37, 39.85], [5.03, 4.38, 38.18], [1.21, 2.55, 38.18], [3.78, 6.2, 38.18], [2.49, 2.55, 36.42], [3.75, 4.37, 36.42], [1.23, 4.37, 36.42], [5.03, 4.38, 34.67], [1.21, 2.55, 34.67], [3.78, 2.55, 34.67], [2.49, 2.55, 32.92], [3.75, 4.37, 32.92], [1.23, 4.37, 32.92], [5.03, 4.38, 31.17], [1.21, 2.55, 31.17], [3.78, 2.55, 31.17], [2.54, 2.52, 29.42], [3.83, 4.45, 29.3], [1.36, 4.23, 29.45], [0.06, 4.24, 27.68], [1.24, 2.53, 27.49], [3.77, 2.45, 27.61], [2.56, 2.83, 25.82], [3.84, 4.52, 26.06], [1.31, 4.67, 25.89]], "largest_force_eV_per_A": 0.027}, "run_times": ["structure search with the learned potential PET-MAD and D3 (126 atoms): 378 s on 16 vCPUs (AMD EPYC).", "r²SCAN+rVV10 potentials and edges of a bulk crystal in our DFT code, 2 runs (3 to 12 atoms): 7 to 8 s each on 16 vCPUs (Intel Xeon).", "HSE06 band edges of a bulk crystal in our DFT code, 2 runs (3 to 12 atoms): 8 s each on 16 vCPUs (AMD EPYC, Intel Xeon).", "r²SCAN+rVV10 relaxation of a slab in our DFT code, 5 runs (60 to 126 atoms): 28 to 239 s each on 16 vCPUs (AMD EPYC, Intel Xeon).", "r²SCAN+rVV10 single point of a slab in our DFT code, 5 runs (60 to 126 atoms): 46 to 238 s each on 16 vCPUs (AMD EPYC, Intel Xeon)."]}